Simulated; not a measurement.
{"property": "how strain changes a point defect's energies", "host": "β-Si3N4", "formula": "Si3N4", "defect": "B on a site of Si paired with Ti on a site of Si", "symbol": "B_Si–Ti_Si", "method": "Plane-wave PAW DFT, in a supercell of 168 sites with one k-point away from Γ, Gaussian smearing of 0.01 eV and no symmetry, at 0 K and without vibrations, dispersion or spin–orbit coupling. Each charge starts from its own lowest site, structure and spin, which a search of many sites, rebonded shapes and random moves had found in r²SCAN and HSE06, without strain and with an older build. HSE06 relaxed the atoms to 0.005 eV/Å without strain, and to 0.01 at each strain of the series. DD-r²SCAN and r²SCAN each moved the atoms again, without strain. Each method has its own lattice and elastic constants, and its cutoff's middle is 510 eV in HSE06, 570 eV in DD-r²SCAN and 570 eV in r²SCAN. DD-r²SCAN is a dielectric-dependent global hybrid on r²SCAN, whose 24.8% of exact exchange is the inverse of r²SCAN's optical permittivity. Each relaxed cell was searched for lower electronic states, with an open shell's net spin held. A strained one starts from the unstrained structure and magnetic order, so another form may come lower under strain. Dipoles come from the stress less the perfect supercell's, averaged over the defect's own symmetry. Charged formation energies have Kumagai and Oba's correction, with r²SCAN's static permittivity and its slope in the strain. Their dipoles take the band edge's own slope, in place of the program's estimated offset.", "known_error": "Against measurements, and as a share of their mean size, HSE06 missed the volumes of 12 dopants in Si, Ge, GaAs and diamond by 20% on average, the pressure shifts of 16 levels in Si, Ge, GaAs and InP by 19%, and the traceless dipoles of 6 defects in Si and diamond by 26%, with every clear sign right. Most of those levels' shifts are largely the band's own. No other host was checked, and so no oxide or nitride.", "definitions": "Strain and stress are positive in tension. The conventional cell's a lies along x and its b in the plane of x and y, and tensors are listed as xx, yy, zz, yz, xz and xy. The elastic dipole is minus the formation energy's slope in the strain, with the atoms' chemical potentials fixed. The relaxation volume is that energy's slope in the pressure, where 1 Å³ is 6.24 meV/GPa. It's the crystal's change of volume at a fixed number of sites. An atom's listed neighbours are only its nearest, and may leave out bonds that are over about a tenth longer. A charged defect's values depend on where its electrons go, and have the Fermi level tied to the valence band's top unless they name the conduction band. Where a strain splits either edge, dipoles and slopes take its mean, while the series takes the highest valence state and the lowest conduction one. Under biaxial strain the crystal is a film on the named plane with a free face, and under uniaxial stress a bar along the named direction with free sides, both by linear elasticity. Slopes are for the printed orientation under each equivalent plane or direction. The series takes at each sign the one that lowers the energy most, as if the defect could turn. Each charge is oriented and turned by itself, so the difference of two charges' printed slopes needn't be a level's. The values hold only for the printed form and its copies under the host's symmetry. Any form on an unlike site or along an unlike bond wasn't strained, though it can lie close in energy and have slopes of the other sign.", "notes": ["At the charge -2: In the search this pair lay above its separated parts at every Fermi level, so it isn't bound, and would last only while they can't move.", "All the methods share a supercell and k-point that needn't have the host's symmetry. Where an unpaired electron has nearly equal orbitals to choose from, that can pick one or turn the dipole."], "host_crystal": {"space_group": "P6_3/m", "a_b_c_Å": {"HSE06": [7.598, 7.598, 2.903], "DD-r²SCAN": [7.566, 7.566, 2.892], "r²SCAN": [7.605, 7.605, 2.906]}, "volume_per_atom_Å3": {"HSE06": 10.36, "DD-r²SCAN": 10.24, "r²SCAN": 10.4}, "bulk_modulus_GPa": {"HSE06": 257, "DD-r²SCAN": 269, "r²SCAN": 254}, "elastic_constants_in_HSE06_GPa": {"C11": 439, "C12": 199, "C13": 116, "C33": 571, "C44": 109, "C66": 120}, "band_gap_eV": {"HSE06": 5.78, "DD-r²SCAN": 7.01, "r²SCAN": 4.99}, "gap_under_pressure_meV_per_GPa": {"HSE06": 13.8, "DD-r²SCAN": 14.1, "r²SCAN": 14.4}, "dipole_to_add_per_unit_charge_for_the_conduction_band_in_HSE06_eV": [-4.3, -4.3, 21.1, 0.0, 0.0, 0.0]}, "states": [{"charge": 0, "net_spin_μB": 1, "structure_in_HSE06": {"point_group_within_0.04_Å": "m", "in_words": "One Ti has 4 N at 1.85 to 1.96 Å, and lies 0.15 Å from a site of Si, which in the perfect crystal has 4 neighbours at a mean 1.73 Å. One B has 4 N at 1.57 to 1.62 Å, and lies on a site of Si, which in the perfect crystal has 4 neighbours at a mean 1.73 Å. The largest moments, in μB, are 0.61 on N.", "nearest_atoms_Å": ["Ti 0.55 -1.39 0.00", "B -0.55 1.39 0.00", "N -0.55 2.21 -1.34", "N -0.55 2.21 1.34", "N 0.84 0.55 0.00", "N -1.73 0.28 0.00", "N -0.19 -2.00 -1.58", "N -0.19 -2.00 1.58", "N 2.30 -2.14 0.00"]}, "Bader_charges_and_volumes_in_HSE06": "Ti +2.16 e and 7.9 Å³; B +2.26 e and 1.7 Å³; the perfect host's N -2.39 e and 15.7 Å³; the perfect host's Si +3.19 e and 3.2 Å³", "elastic_dipole_eV": {"HSE06": [-1.3, 2.9, -3.7, 0.0, 0.0, 3.0], "DD-r²SCAN": [-0.8, 3.5, -3.3, 0.0, 0.0, 3.1], "r²SCAN": [-1.2, 3.1, -2.9, 0.0, 0.0, 3.2]}, "relaxation_volume_Å3": {"HSE06": -0.4, "DD-r²SCAN": 0.0, "r²SCAN": -0.2}, "slopes_of_the_formation_energy": {"meV_per_%_of_biaxial_strain": {"(0 0 1)": {"HSE06": -31, "DD-r²SCAN": -40, "r²SCAN": -30}}, "meV_per_%_of_strain_under_uniaxial_stress": {"[1 0 0]": {"HSE06": 21, "DD-r²SCAN": 20, "r²SCAN": 22}, "[1 1 0]": {"HSE06": -60, "DD-r²SCAN": -65, "r²SCAN": -63}, "[0 1 0]": {"HSE06": 13, "DD-r²SCAN": 11, "r²SCAN": 15}}}}, {"charge": -1, "net_spin_μB": 0, "structure_in_HSE06": {"point_group_within_0.1_Å": "m", "in_words": "One Ti has 4 N at 1.84 to 1.93 Å, and lies 0.20 Å from a site of Si, which in the perfect crystal has 4 neighbours at a mean 1.73 Å. One B has 4 N at 1.56 to 1.66 Å, and lies on a site of Si, which in the perfect crystal has 4 neighbours at a mean 1.73 Å.", "nearest_atoms_Å": ["Ti 0.51 -1.33 0.00", "B -0.51 1.33 0.00", "N 0.80 0.48 0.00", "N -0.56 2.19 -1.35", "N -0.56 2.19 1.35", "N -1.76 0.25 0.00", "N -0.23 -1.99 -1.61", "N -0.23 -1.99 1.61", "N 2.26 -2.15 0.00"]}, "Bader_charges_and_volumes_in_HSE06": "Ti +2.15 e and 7.8 Å³; B +2.26 e and 1.7 Å³", "elastic_dipole_eV": {"HSE06": [-3.9, -0.7, 2.6, 0.0, 0.0, 2.7], "DD-r²SCAN": [-3.6, -0.3, 3.1, 0.0, 0.0, 2.9], "r²SCAN": [-3.3, 0.1, 3.1, 0.0, 0.0, 2.8]}, "relaxation_volume_Å3": {"HSE06": -0.5, "DD-r²SCAN": -0.2, "r²SCAN": -0.1}, "relaxation_volume_with_the_Fermi_level_at_the_conduction_band_Å3": {"HSE06": -2.7, "DD-r²SCAN": -2.5, "r²SCAN": -2.4}, "slopes_of_the_formation_energy": {"meV_per_%_of_biaxial_strain": {"(0 0 1)": {"HSE06": 57, "DD-r²SCAN": 52, "r²SCAN": 44}}, "meV_per_%_of_strain_under_uniaxial_stress": {"[1 0 0]": {"HSE06": 39, "DD-r²SCAN": 39, "r²SCAN": 37}, "[1 1 0]": {"HSE06": -28, "DD-r²SCAN": -32, "r²SCAN": -33}, "[0 1 0]": {"HSE06": 38, "DD-r²SCAN": 38, "r²SCAN": 35}}}}, {"charge": -2, "net_spin_μB": 1, "structure_in_HSE06": {"point_group_within_0.04_Å": "m", "in_words": "One Ti has 4 N at 1.91 to 2.05 Å, and lies 0.29 Å from a site of Si, which in the perfect crystal has 4 neighbours at a mean 1.73 Å. One B has 4 N at 1.50 to 1.70 Å, and lies on a site of Si, which in the perfect crystal has 4 neighbours at a mean 1.73 Å. The host's other largest moves are N by 0.33 Å. The largest moments, in μB, are 0.80 on Ti.", "nearest_atoms_Å": ["Ti 0.45 -1.34 0.00", "B -0.45 1.34 0.00", "N 0.82 0.54 0.00", "N -0.55 2.19 -1.36", "N -0.55 2.19 1.36", "N -1.72 0.21 0.00", "N -0.21 -2.03 -1.69", "N -0.21 -2.03 1.69", "N 2.30 -2.22 0.00"]}, "Bader_charges_and_volumes_in_HSE06": "Ti +1.88 e and 8.8 Å³; B +2.26 e and 1.7 Å³", "elastic_dipole_eV": {"HSE06": [-1.1, 4.7, 9.9, 0.0, 0.0, 3.2], "DD-r²SCAN": [-0.6, 5.6, 10.8, 0.0, 0.0, 3.5], "r²SCAN": [-1.1, 4.9, 10.2, 0.0, 0.0, 3.3]}, "relaxation_volume_Å3": {"HSE06": 2.7, "DD-r²SCAN": 3.0, "r²SCAN": 2.8}, "relaxation_volume_with_the_Fermi_level_at_the_conduction_band_Å3": {"HSE06": -1.8, "DD-r²SCAN": -1.5, "r²SCAN": -1.8}, "slopes_of_the_formation_energy": {"meV_per_%_of_biaxial_strain": {"(0 0 1)": {"HSE06": 5, "DD-r²SCAN": -6, "r²SCAN": 2}}, "meV_per_%_of_strain_under_uniaxial_stress": {"[1 0 0]": {"HSE06": 43, "DD-r²SCAN": 42, "r²SCAN": 44}, "[1 1 0]": {"HSE06": -59, "DD-r²SCAN": -67, "r²SCAN": -61}, "[0 1 0]": {"HSE06": 20, "DD-r²SCAN": 19, "r²SCAN": 20}}}}], "levels": [{"transition": "(0/-1)", "above_the_valence_band_eV": {"HSE06": 0.78, "DD-r²SCAN": 1.35, "r²SCAN": 0.32}, "growth_of_its_distance_from_the_valence_band_meV_per_GPa": {"HSE06": -1, "DD-r²SCAN": -1, "r²SCAN": 0}, "growth_of_its_distance_from_the_conduction_band_meV_per_GPa": {"HSE06": 15, "DD-r²SCAN": 15, "r²SCAN": 14}}, {"transition": "(-1/-2)", "above_the_valence_band_eV": {"HSE06": 4.08, "DD-r²SCAN": 4.57, "r²SCAN": 3.66}, "growth_of_its_distance_from_the_valence_band_meV_per_GPa": {"HSE06": 20, "DD-r²SCAN": 20, "r²SCAN": 18}, "growth_of_its_distance_from_the_conduction_band_meV_per_GPa": {"HSE06": -6, "DD-r²SCAN": -6, "r²SCAN": -4}}], "agreement_of_the_methods": "Each of the defect's volumes and slopes has 3 methods. Of the 17 that aren't close to zero, they agree on every sign, and their range is a median 12% of the largest size. They agree on the order of the charges' volumes.", "series_in_HSE06": {"hydrostatic_pressure": {"volume_change_%": [-1.5, 0.0, 1.5], "pressure_GPa": [3.96, 0.0, -3.74], "band_gap_eV": [5.837, 5.784, 5.731], "charge_0": {"change_in_formation_energy_meV": [-13, 0, 5], "mean_distance_from_Ti_to_its_4_nearest_N_Å": [1.884, 1.891, 1.898], "mean_distance_from_B_to_its_4_nearest_N_Å": [1.588, 1.598, 1.608]}, "charge_-1": {"change_in_formation_energy_meV": [-15, 0, 8], "mean_distance_from_Ti_to_its_4_nearest_N_Å": [1.879, 1.886, 1.894], "mean_distance_from_B_to_its_4_nearest_N_Å": [1.595, 1.605, 1.615]}, "charge_-2": {"change_in_formation_energy_meV": [60, 0, -70], "mean_distance_from_Ti_to_its_4_nearest_N_Å": [1.953, 1.961, 1.97], "mean_distance_from_B_to_its_3_nearest_N_Å": [1.563, 1.571, 1.579]}, "(0/-1)_above_the_valence_band_eV": [0.78, 0.782, 0.785], "(-1/-2)_above_the_valence_band_eV": [4.157, 4.081, 4.003]}, "biaxial_strain_on_(0 0 1)": {"strain_%": [-2.0, -1.0, 0.0, 1.0, 2.0], "stress_GPa": [-12.24, -6.02, 0.0, 5.8, 11.34], "volume_change_per_unit_strain": 1.59, "band_gap_eV": [5.433, 5.61, 5.784, 5.918, 5.763], "rise_of_the_valence_top_beyond_its_mean_slope_meV": [2, 1, 0, 1, 4], "charge_0": {"change_in_formation_energy_meV": [-7, 14, 0, -47, -125], "mean_distance_from_Ti_to_its_4_nearest_N_Å": [1.879, 1.885, 1.891, 1.898, 1.905], "mean_distance_from_B_to_its_4_nearest_N_Å": [1.577, 1.588, 1.598, 1.609, 1.621]}, "charge_-1": {"change_in_formation_energy_meV": [-171, -71, 0, 42, 55], "mean_distance_from_Ti_to_its_4_nearest_N_Å": [1.874, 1.88, 1.886, 1.894, 1.902], "mean_distance_from_B_to_its_4_nearest_N_Å": [1.585, 1.595, 1.605, 1.616, 1.627]}, "charge_-2": {"change_in_formation_energy_meV": [-72, -20, 0, -15, -76], "mean_distance_from_Ti_to_its_4_nearest_N_Å": [1.943, 1.952, 1.961, 1.971, 1.982], "mean_distance_from_B_to_its_3_nearest_N_Å": [1.565, 1.569, 1.571, 1.571, 1.563]}, "(0/-1)_above_the_valence_band_eV": [0.618, 0.697, 0.782, 0.871, 0.962], "(-1/-2)_above_the_valence_band_eV": [4.18, 4.132, 4.081, 4.024, 3.951]}, "uniaxial_stress_along_[1 0 0]_unless_another_is_named": {"strain_%": [-1.0, 0.0, 1.0], "stress_GPa": [-3.38, 0.0, 3.43], "volume_change_per_unit_strain": 0.46, "band_gap_eV": [5.732, 5.784, 5.831], "charge_0": {"direction": ["[1 0 0]", null, "[1 1 0]"], "change_in_formation_energy_meV": [-28, 0, -66], "mean_distance_from_Ti_to_its_4_nearest_N_Å": [1.891, 1.891, 1.896], "mean_distance_from_B_to_its_4_nearest_N_Å": [1.596, 1.598, 1.602]}, "charge_-1": {"direction": ["[1 0 0]", null, "[1 1 0]"], "change_in_formation_energy_meV": [-47, 0, -34], "mean_distance_from_Ti_to_its_4_nearest_N_Å": [1.887, 1.886, 1.891], "mean_distance_from_B_to_its_4_nearest_N_Å": [1.603, 1.605, 1.61]}, "charge_-2": {"direction": ["[1 0 0]", null, "[1 1 0]"], "change_in_formation_energy_meV": [-50, 0, -67], "mean_distance_from_Ti_to_its_4_nearest_N_Å": [1.96, 1.961, 1.968], "mean_distance_from_B_to_its_3_nearest_N_Å": [1.572, 1.571, 1.568]}, "(0/-1)_above_the_valence_band_eV": [0.763, 0.782, 0.814], "(-1/-2)_above_the_valence_band_eV": [4.078, 4.081, 4.049]}}, "run_times": ["HSE06 relaxation and search for lower states of the perfect supercell, in the DFT code (168 atoms): 25 s on one H200.", "HSE06 relaxation and search for lower states, in the DFT code, 3 runs (168 atoms): 36 to 43 s each on one H100.", "HSE06 relaxations and searches for lower states under strain of the perfect supercell, in the DFT code, 3 runs (168 atoms): 36 to 72 s each on one H200.", "HSE06 relaxations and searches for lower states under strain of the perfect supercell, in the DFT code (168 atoms): 38 s on one H100.", "HSE06 relaxations and searches for lower states under strain, in the DFT code, 3 runs (168 atoms): 158 to 221 s each on one H100.", "DD-r²SCAN relaxation and search for lower states of the perfect supercell, in the DFT code (168 atoms): 33 s on one H100.", "DD-r²SCAN relaxation and search for lower states, in the DFT code, 3 runs (168 atoms): 43 to 61 s each on one H100.", "r²SCAN relaxation and search for lower states of the perfect supercell, in the DFT code (168 atoms): 95 s on 8 vCPUs (AMD EPYC).", "r²SCAN relaxation and search for lower states, in the DFT code, 3 runs (168 atoms): 266 to 387 s each on 8 vCPUs (Intel Xeon)."]}